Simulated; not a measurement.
{"subject": "Diffusion of H as an interstitial along the Σ5 (310)[001] symmetric tilt boundary of CoSi2 (fluorite)", "series": ["Interstitials diffusing along the Σ5 (310)[001] symmetric tilt boundary of CoSi2 (fluorite), in which the moving element changes", "Diffusion of H as an interstitial along grain boundaries of CoSi2 (fluorite), in which the boundary changes"], "method": "Plane-wave PAW r²SCAN, at a cutoff of 510 eV, with no spin–orbit coupling, zero-point energy, tunnelling or entropy. The periodic cell has 174 sites and one defect, 8.4 Å from its images. Its size is fixed, as are the atoms at its second boundary, 12.4 Å away. The perfect crystal's cell has 96 sites, and meshes that are about as dense. A learned potential proposed the defect's forms and the hops between them, some of several atoms at once, within about 4.5 Å of the boundary. An optimiser of ours then relaxed on r²SCAN's forces the forms that might be lowest, and the forms and saddles of the lowest routes, aiming at 0.03 eV/Å, on 4 k-points and with a Gaussian smearing of 0.25 eV. Those runs had no spin. Hops in which atoms pass from site to site in a ring round the cell, or that take an antisite about half its width from the rest of the defect, were left out. Each relaxed hop was traced from end to end, in steps that move no atom by more than about 0.7 Å, so a short one may have no points but its ends and its top. No frequencies were calculated. Each energy is a single point on 26 k-points, with a search for lower electronic states, extrapolated from a smearing of 0.15 eV. There the program solves a few k-points and interpolates to the rest, and the search's trials take a coarser mesh. The other methods are such single points on r²SCAN's deciding structures, on 26 k-points, scaled to their own volume of CoSi2: PBEsol (480 eV, lengths × 0.9993) and RPBE (480 eV, lengths × 1.0144). Lengths, charges and moments are r²SCAN's. A route is a chain of hops that carries H on without end, at least partly along the named direction, and its migration barrier is its highest point over that defect's lowest form. Each migration barrier counts from the lowest state in its own cell, so where the boundary binds the mover it can have a higher one than the crystal and still carry more.", "known_errors": "In random cases without a gap, a second search, twice as hard and on another potential, changed the easiest direction's value by 0.03 eV on average (2% of the mean value), and by over 0.1 eV in 4 of 32, and the other direction's by 0.02 eV on average (1% of the mean value), and by over 0.1 eV in 3 of 32. In tests, mostly of metals' grain boundaries, a new search in a cell of about twice the area changed the easiest direction's value by 0.15 eV on average (8% of the mean value), and by over 0.1 eV in 7 of 12, and the other direction's by 0.13 eV on average (6% of the mean value), and by over 0.1 eV in 3 of 11. One ordered boundary or interface at 0 K isn't a real one, which is more disordered and has many routes. ", "lab_check": "Too few measurements could be compared to pass or fail our migration barriers in conducting compounds. The mean error of r²SCAN was 1.56 eV for 3 loosely measured activation energies of guests in films of TiN (205% of their size, with all of ours too high). Such measurements disagree widely, and a film may have open gaps between its grains.", "clean_boundary": {"method": "r²SCAN", "crystal": "fluorite", "sigma": 5, "disorientation_deg": 36.87, "energy_J_m2": 1.29, "excess_volume_A": 0.22, "roomiest_hole_radius_A": 2.49, "roomiest_hole_radius_in_the_bulk_A": 2.3, "repeat_in_coincidence_cells": 2, "found_by": "A search of 6,984 trials on interatomic potentials, ranked by the learned PET-MAD, varied the grains' slide, the boundary's number of atoms and its repeat, at the crystal's composition. r²SCAN relaxed the lowest candidates, and this is the lowest of those that ended soundly, or the simplest that ties with it. Another form lies within 3% of its energy."}, "in_the_perfect_crystal": [{"defect": "H as an interstitial", "searched": {"PET-MAD": {"starts": 19, "forms": 1, "paths": 6}, "r²SCAN": {"forms": 1, "paths": 1, "further_tops_looked_at": 1}}, "forms": [{"form": "A", "H": {"neighbours_A": {"Co": [1.45], "Si": [1.99, 1.99, 2.0, 2.0]}, "next_atom_beyond_those_A": 2.88, "Voronoi_volume_A3": 8.7, "Bader_charge_e": -0.3}, "over_the_lowest_form_eV": {"r²SCAN": 0.0}}], "main_hops": [{"hop": 1, "between_forms": ["A", "A"], "atoms_that_move_A": [["H", 2.69]], "H_at_the_top": {"neighbours_A": {"Si": [1.63, 1.63], "Co": [1.69, 1.83]}, "next_atom_beyond_those_A": 2.85, "Voronoi_volume_A3": 9.1, "Bader_charge_e": -0.67}, "top_over_its_two_ends_eV": {"r²SCAN": [0.2, 0.2]}, "top_over_the_lowest_form_eV": {"r²SCAN": 0.2}}], "lowest_route_in_any_direction": {"hops_in_a_repeat": 2, "repeat_A": 3.76, "highest_hop": 1, "migration_barrier_eV": {"r²SCAN": 0.2, "PBEsol": 0.3, "RPBE": 0.21}}}], "at_the_boundary": [{"defect": "H as an interstitial", "searched": {"PET-MAD": {"starts": 224, "forms": 104, "paths": 549}, "r²SCAN": {"forms": 16, "paths": 16, "further_tops_looked_at": 32}}, "forms": [{"form": "A", "H": {"height_A": 1.36, "neighbours_A": {"Co": [1.61, 1.78, 1.88], "Si": [1.92]}, "next_atom_beyond_those_A": 2.5, "Voronoi_volume_A3": 9.1, "Bader_charge_e": -0.23}, "over_the_lowest_form_eV": {"r²SCAN": 0.0}}, {"form": "B", "H": {"height_A": 1.01, "neighbours_A": {"Co": [1.49], "Si": [1.8, 1.94]}, "next_atom_beyond_those_A": 2.4, "Voronoi_volume_A3": 9.5, "Bader_charge_e": -0.39}, "over_the_lowest_form_eV": {"r²SCAN": 0.34}}, {"form": "C", "H": {"height_A": 1.51, "neighbours_A": {"Co": [1.67, 1.7], "Si": [1.75, 1.98]}, "next_atom_beyond_those_A": 2.61, "Voronoi_volume_A3": 9.2, "Bader_charge_e": -0.42}, "over_the_lowest_form_eV": {"r²SCAN": 0.35}}, {"form": "D", "H": {"height_A": 1.47, "neighbours_A": {"Co": [1.54], "Si": [1.7, 1.84]}, "next_atom_beyond_those_A": 2.34, "Voronoi_volume_A3": 10.2, "Bader_charge_e": -0.56}, "over_the_lowest_form_eV": {"r²SCAN": 0.45}}, {"form": "E", "H": {"height_A": 0.97, "neighbours_A": {"Co": [1.65, 1.81], "Si": [1.82, 1.84]}, "next_atom_beyond_those_A": 2.53, "Voronoi_volume_A3": 9.5, "Bader_charge_e": -0.41}, "over_the_lowest_form_eV": {"r²SCAN": 0.5}}, {"form": "F", "H": {"height_A": 0.91, "neighbours_A": {"Co": [1.45]}, "next_atom_beyond_those_A": 2.14, "Voronoi_volume_A3": 9.9, "Bader_charge_e": -0.15}, "over_the_lowest_form_eV": {"r²SCAN": 0.52}}, {"form": "G", "H": {"height_A": 1.43, "neighbours_A": {"Co": [1.56], "Si": [1.71, 1.81]}, "next_atom_beyond_those_A": 2.42, "Voronoi_volume_A3": 10.1, "Bader_charge_e": -0.6}, "over_the_lowest_form_eV": {"r²SCAN": 0.53}}, {"form": "H", "H": {"height_A": 0.08, "neighbours_A": {"Co": [1.48]}, "next_atom_beyond_those_A": 1.95, "Voronoi_volume_A3": 10.7, "Bader_charge_e": -0.27}, "over_the_lowest_form_eV": {"r²SCAN": 0.62}}, {"form": "I", "H": {"height_A": 1.15, "neighbours_A": {"Co": [1.55], "Si": [1.66, 1.67]}, "next_atom_beyond_those_A": 2.69, "Voronoi_volume_A3": 10.8, "Bader_charge_e": -0.68}, "over_the_lowest_form_eV": {"r²SCAN": 0.76}}, {"form": "J", "H": {"height_A": 0.97, "neighbours_A": {"Co": [1.54], "Si": [1.84, 1.84]}, "next_atom_beyond_those_A": 2.23, "Voronoi_volume_A3": 9.4, "Bader_charge_e": -0.48}, "over_the_lowest_form_eV": {"r²SCAN": 0.85}}, {"form": "K", "H": {"height_A": 0.03, "neighbours_A": {"Si": [1.64, 1.65]}, "next_atom_beyond_those_A": 2.23, "Voronoi_volume_A3": 10.5, "Bader_charge_e": -0.85}, "over_the_lowest_form_eV": {"r²SCAN": 0.86}}, {"form": "L", "H": {"height_A": 1.35, "neighbours_A": {"Co": [1.56], "Si": [1.7, 1.73]}, "next_atom_beyond_those_A": 2.29, "Voronoi_volume_A3": 10.5, "Bader_charge_e": -0.57}, "over_the_lowest_form_eV": {"r²SCAN": 0.91}}], "main_hops": [{"hop": 1, "between_forms": ["E", "G"], "atoms_that_move_A": [["H", 1.09]], "H_at_the_top": {"height_A": 1.3, "neighbours_A": {"Co": [1.53], "Si": [1.82]}, "next_atom_beyond_those_A": 2.02, "Voronoi_volume_A3": 9.7, "Bader_charge_e": -0.38}, "top_over_its_two_ends_eV": {"r²SCAN": [0.06, 0.04]}, "top_over_the_lowest_form_eV": {"r²SCAN": 0.57}}, {"hop": 2, "between_forms": ["F", "E"], "atoms_that_move_A": [["H", 1.16]], "H_at_the_top": {"height_A": 0.87, "neighbours_A": {"Co": [1.52]}, "next_atom_beyond_those_A": 1.84, "Voronoi_volume_A3": 9.8, "Bader_charge_e": -0.33}, "top_over_its_two_ends_eV": {"r²SCAN": [0.07, 0.09]}, "top_over_the_lowest_form_eV": {"r²SCAN": 0.59}}, {"hop": 3, "between_forms": ["A", "D"], "atoms_that_move_A": [["H", 3.0]], "H_at_the_top": {"height_A": 1.27, "neighbours_A": {"Co": [1.48]}, "next_atom_beyond_those_A": 1.81, "Voronoi_volume_A3": 8.6, "Bader_charge_e": -0.34}, "top_over_its_two_ends_eV": {"r²SCAN": [0.69, 0.24]}, "top_over_the_lowest_form_eV": {"r²SCAN": 0.69}}, {"hop": 4, "between_forms": ["C", "G"], "atoms_that_move_A": [["H", 2.73]], "H_at_the_top": {"height_A": 1.33, "neighbours_A": {"Co": [1.49]}, "next_atom_beyond_those_A": 1.96, "Voronoi_volume_A3": 8.2, "Bader_charge_e": -0.24}, "top_over_its_two_ends_eV": {"r²SCAN": [0.53, 0.36]}, "top_over_the_lowest_form_eV": {"r²SCAN": 0.89}}, {"hop": 5, "between_forms": ["B", "K"], "atoms_that_move_A": [["H", 1.83]], "H_at_the_top": {"height_A": 0.06, "neighbours_A": {"Si": [1.83, 1.84, 1.86, 2.21, 2.22], "Co": [2.24]}, "next_atom_beyond_those_A": 3.13, "Voronoi_volume_A3": 9.6, "Bader_charge_e": -0.57}, "top_over_its_two_ends_eV": {"r²SCAN": [0.6, 0.08]}, "top_over_the_lowest_form_eV": {"r²SCAN": 0.95}}, {"hop": 6, "between_forms": ["H", "L"], "atoms_that_move_A": [["H", 1.47]], "H_at_the_top": {"height_A": 1.25, "neighbours_A": {"Si": [1.68, 1.73], "Co": [1.84, 1.88]}, "next_atom_beyond_those_A": 2.8, "Voronoi_volume_A3": 10.6, "Bader_charge_e": -0.53}, "top_over_its_two_ends_eV": {"r²SCAN": [0.34, 0.05]}, "top_over_the_lowest_form_eV": {"r²SCAN": 0.96}}, {"hop": 7, "between_forms": ["H", "J"], "atoms_that_move_A": [["H", 2.12]], "H_at_the_top": {"height_A": 0.82, "neighbours_A": {"Co": [1.51], "Si": [1.74]}, "next_atom_beyond_those_A": 2.11, "Voronoi_volume_A3": 10.4, "Bader_charge_e": -0.41}, "top": "A saddle that converged only to 0.18 eV/Å.", "top_over_its_two_ends_eV": {"r²SCAN": [0.36, 0.12]}, "top_over_the_lowest_form_eV": {"r²SCAN": 0.97}}, {"hop": 8, "between_forms": ["K", "I"], "atoms_that_move_A": [["H", 1.36]], "H_at_the_top": {"height_A": 0.59, "neighbours_A": {"Si": [1.61, 1.73]}, "next_atom_beyond_those_A": 2.23, "Voronoi_volume_A3": 11.1, "Bader_charge_e": -0.6}, "top_over_its_two_ends_eV": {"r²SCAN": [0.29, 0.39]}, "top_over_the_lowest_form_eV": {"r²SCAN": 1.15}}], "lowest_route_along_[001]": {"hops_in_a_repeat": 6, "repeat_A": {"[001]": 10.63, "[1-30]": 0.0}, "highest_hop": 4, "migration_barrier_eV": {"r²SCAN": 0.89, "PBEsol": 0.79, "RPBE": 0.74}}, "lowest_route_along_[1-30]": {"hops_in_a_repeat": 10, "repeat_A": {"[001]": 0.0, "[1-30]": 8.4}, "highest_hop": 8, "migration_barrier_eV": {"r²SCAN": 1.15, "PBEsol": 1.11, "RPBE": 0.99}}}], "result": {"in the perfect crystal": {"migration_barrier_eV": {"r²SCAN": 0.2, "PBEsol": 0.3, "RPBE": 0.21}}, "along [001]": {"migration_barrier_eV": {"r²SCAN": 0.89, "PBEsol": 0.79, "RPBE": 0.74}}, "along [1-30]": {"migration_barrier_eV": {"r²SCAN": 1.15, "PBEsol": 1.11, "RPBE": 0.99}}, "segregation_energy_eV_negative_if_bound": {"r²SCAN": -0.84, "PBEsol": -0.76, "RPBE": -0.7}, "easiest_top_over_the_lowest_state_in_the_perfect_crystal_eV": {"r²SCAN": 0.05, "PBEsol": 0.03, "RPBE": 0.03}, "easiest_direction_less_the_perfect_crystal_eV": {"r²SCAN": 0.68, "PBEsol": 0.48, "RPBE": 0.52}, "agreement": "The methods agree on the sign. In r²SCAN, PBEsol and RPBE the migration barrier is higher along the boundary. They span 0.20 eV, or 29% of the largest.", "with_the_segregation_energy_counted": {"about": "That difference plus the segregation energy is the change in the activation energy of the flux that this defect carries, while it's dilute and in equilibrium with the perfect crystal. A strongly bound one soon fills its sites, and then gains less. Another defect may carry more.", "easiest_direction_less_the_perfect_crystal_eV": {"r²SCAN": -0.15, "PBEsol": -0.28, "RPBE": -0.18}, "agreement": "The methods agree on the sign. In r²SCAN, PBEsol and RPBE that flux has a lower activation energy along the boundary. They span 0.13 eV, or 46% of the largest."}, "log10_rates": {"about": "The common logarithm of (kT/h) exp(−E/kT), per second, with that migration barrier as E. The prefactor is assumed, and entropies and correlation are left out, so it may be off by a few powers of ten. It's for a defect that is already there.", "at_100_C": {"easiest direction": {"r²SCAN": 0.9, "PBEsol": 2.2, "RPBE": 2.9, "spread": 2.0}, "perfect crystal": {"r²SCAN": 10.2, "PBEsol": 8.8, "RPBE": 10.1, "spread": 1.4}}, "at_400_C": {"easiest direction": {"r²SCAN": 6.5, "PBEsol": 7.2, "RPBE": 7.6, "spread": 1.1}, "perfect crystal": {"r²SCAN": 11.6, "PBEsol": 10.9, "RPBE": 11.6, "spread": 0.7}}}}, "structures": {"of": "H as an interstitial, at the boundary, relaxed in r²SCAN", "cell_A": [[10.6311, 0.0, 0.0], [0.0, 8.4046, 0.0], [0.0, 0.0, 24.8159]], "boundary_at_z_A": 12.41, "symbols": "Si Co Co Si Si Si Si Si Co Co Si Si Co Si Si Co Si Si Si Si Co Si Si Co Co Si Co Si Si Si Co Si Co Si Si Si Si Co Si Si Si Co Co Si Si Si Si Co Si Co Si Si Co Si Si Si Co Co Si Si Si Si Co Co Si Si Co Si Si Si Si Co Si Si Si Si Co Co Si Si Si Co Co Si Si Co Si Co Si Si Si Si Co Si Si Co Co Si Co Si Si Si Si Co Co Si Si Si Si Si Co Co Si Si Co Si Si Co Si Co Si Si Si Si Co Si Si Si Co Co Si Si Si Si Co Si Co Si Si Co Si Si Si Co Co Si Si Si Si Co Co Si Si Co Si Si Si Si Co Si Si Si Si Co Co Si Si Si Co Co Si Si Co Si H", "lowest_form_A": [[3.66, 7.07, 0.01], [2.72, 0.79, 0.03], [8.02, 0.85, 0.06], [0.06, 6.96, 0.96], [9.3, 2.71, 1.14], [1.3, 2.67, 1.15], [3.94, 2.69, 1.15], [6.72, 2.5, 1.17], [5.47, 6.51, 1.22], [7.83, 4.4, 1.83], [1.42, 0.26, 1.95], [9.24, 0.24, 1.96], [2.63, 4.32, 1.97], [4.04, 0.05, 1.97], [6.64, 0.03, 1.98], [8.08, 4.06, 22.85], [1.36, 8.12, 22.98], [9.35, 8.11, 22.99], [9.25, 2.19, 23.51], [1.4, 2.17, 23.52], [5.45, 6.57, 23.54], [6.73, 2.35, 23.58], [3.94, 2.54, 23.59], [0.08, 6.29, 23.7], [10.61, 3.74, 24.37], [6.38, 4.64, 24.62], [4.04, 4.79, 24.64], [8.87, 5.31, 24.75], [1.8, 5.15, 24.79], [7.25, 7.15, 24.79], [5.31, 1.78, 2.72], [9.26, 6.0, 2.77], [10.61, 1.85, 2.8], [1.36, 6.0, 2.81], [3.97, 5.97, 2.87], [6.68, 6.01, 3.0], [9.24, 3.53, 3.61], [2.66, 7.72, 3.63], [6.61, 3.48, 3.65], [1.34, 3.51, 3.66], [3.98, 3.47, 3.66], [8.0, 7.73, 3.67], [10.6, 5.2, 4.43], [1.32, 0.99, 4.49], [4.0, 0.98, 4.49], [6.62, 0.98, 4.5], [9.3, 1.01, 4.5], [5.3, 5.15, 4.55], [1.32, 6.87, 5.31], [7.95, 2.67, 5.32], [3.98, 6.86, 5.33], [9.3, 6.88, 5.34], [2.66, 2.65, 5.34], [6.64, 6.88, 5.36], [1.32, 4.36, 6.12], [9.28, 4.36, 6.14], [10.62, 0.15, 6.17], [5.3, 0.15, 6.19], [3.97, 4.32, 6.2], [6.64, 4.34, 6.21], [9.28, 1.83, 7.01], [1.32, 1.83, 7.01], [2.65, 6.03, 7.01], [7.97, 6.04, 7.02], [3.97, 1.82, 7.06], [6.64, 1.83, 7.05], [0.01, 3.54, 7.8], [1.32, 7.71, 7.82], [9.28, 7.74, 7.84], [3.98, 7.7, 7.86], [6.62, 7.7, 7.88], [5.31, 3.52, 7.91], [9.35, 5.25, 8.65], [1.29, 5.24, 8.67], [6.7, 5.16, 8.69], [3.93, 5.17, 8.7], [2.6, 0.95, 8.75], [7.96, 0.97, 8.76], [9.31, 2.67, 9.44], [3.9, 2.7, 9.49], [1.3, 2.69, 9.5], [-0.0, 7.04, 9.55], [5.31, 6.78, 9.61], [6.67, 2.75, 9.62], [3.97, 0.1, 10.33], [8.17, 4.37, 10.36], [6.6, 0.09, 10.35], [2.54, 4.36, 10.43], [9.28, 0.29, 10.56], [1.28, 0.3, 10.57], [1.38, 6.23, 11.1], [9.22, 6.24, 11.11], [5.18, 1.84, 11.12], [3.9, 6.07, 11.17], [6.69, 5.88, 11.17], [10.56, 2.12, 11.29], [0.02, 4.67, 11.95], [4.21, 3.76, 12.14], [6.58, 3.62, 12.2], [1.76, 3.11, 12.34], [8.84, 3.26, 12.38], [3.4, 1.26, 12.39], [6.97, 1.3, 12.37], [7.92, 7.61, 12.45], [2.62, 7.57, 12.48], [10.56, 1.44, 13.36], [1.34, 5.69, 13.55], [9.33, 5.71, 13.55], [6.72, 5.8, 13.55], [3.92, 5.9, 13.57], [5.2, 1.96, 13.62], [2.82, 3.99, 14.23], [9.22, 8.14, 14.37], [1.39, 8.16, 14.38], [7.94, 4.08, 14.37], [6.61, 8.38, 14.38], [4.0, 8.38, 14.39], [5.32, 6.64, 15.12], [1.38, 2.4, 15.17], [0.02, 6.53, 15.21], [9.26, 2.41, 15.21], [6.65, 2.4, 15.4], [3.96, 2.4, 15.43], [1.4, 4.87, 16.02], [7.98, 0.68, 16.06], [4.02, 4.92, 16.06], [9.27, 4.89, 16.06], [6.63, 4.94, 16.1], [2.63, 0.68, 16.07], [0.02, 3.21, 16.83], [9.32, 7.41, 16.9], [6.63, 7.42, 16.91], [4.01, 7.43, 16.91], [1.32, 7.4, 16.91], [5.32, 3.26, 17.0], [9.31, 1.54, 17.73], [2.68, 5.74, 17.72], [6.65, 1.53, 17.79], [1.33, 1.53, 17.75], [7.96, 5.75, 17.75], [3.99, 1.53, 17.79], [9.31, 4.04, 18.54], [1.34, 4.05, 18.55], [0.01, 8.26, 18.58], [5.32, 8.25, 18.61], [6.66, 4.09, 18.64], [3.98, 4.07, 18.65], [1.35, 6.57, 19.42], [9.31, 6.58, 19.42], [7.98, 2.38, 19.44], [2.65, 2.37, 19.43], [6.66, 6.59, 19.47], [3.98, 6.58, 19.47], [10.62, 4.87, 20.21], [9.31, 0.69, 20.23], [1.35, 0.66, 20.25], [6.64, 0.71, 20.29], [4.0, 0.71, 20.3], [5.31, 4.89, 20.34], [1.28, 3.16, 21.07], [9.33, 3.17, 21.09], [3.92, 3.24, 21.11], [6.7, 3.24, 21.12], [8.03, 7.47, 21.16], [2.67, 7.44, 21.18], [1.32, 5.74, 21.85], [6.74, 5.71, 21.9], [9.34, 5.72, 21.91], [10.63, 1.36, 21.96], [5.32, 1.62, 22.04], [3.96, 5.66, 22.06], [6.66, 8.32, 22.76], [2.45, 4.04, 22.78], [4.03, 8.32, 22.78], [6.31, 3.34, 13.77]], "top_of_the_easiest_route_A": [[3.66, 7.07, 0.01], [2.72, 0.79, 0.03], [8.02, 0.85, 0.06], [0.06, 6.96, 0.96], [9.3, 2.71, 1.14], [1.3, 2.67, 1.15], [3.94, 2.69, 1.15], [6.72, 2.5, 1.17], [5.47, 6.51, 1.22], [7.83, 4.4, 1.83], [1.42, 0.26, 1.95], [9.24, 0.24, 1.96], [2.63, 4.32, 1.97], [4.04, 0.05, 1.97], [6.64, 0.03, 1.98], [8.08, 4.06, 22.85], [1.36, 8.12, 22.98], [9.35, 8.11, 22.99], [9.25, 2.19, 23.51], [1.4, 2.17, 23.52], [5.45, 6.57, 23.54], [6.73, 2.35, 23.58], [3.94, 2.54, 23.59], [0.08, 6.29, 23.7], [10.61, 3.74, 24.37], [6.38, 4.64, 24.62], [4.04, 4.79, 24.64], [8.87, 5.31, 24.75], [1.8, 5.15, 24.79], [7.25, 7.15, 24.79], [5.32, 1.78, 2.72], [9.26, 6.0, 2.77], [10.61, 1.85, 2.8], [1.36, 5.99, 2.81], [3.98, 5.97, 2.87], [6.68, 6.01, 3.0], [9.24, 3.53, 3.61], [2.66, 7.72, 3.63], [6.62, 3.48, 3.65], [1.34, 3.51, 3.66], [3.99, 3.47, 3.66], [8.0, 7.72, 3.67], [10.6, 5.19, 4.43], [1.32, 0.99, 4.49], [4.0, 0.98, 4.49], [6.63, 0.98, 4.5], [9.31, 1.0, 4.5], [5.31, 5.15, 4.55], [1.32, 6.86, 5.31], [7.95, 2.66, 5.31], [3.98, 6.86, 5.33], [9.31, 6.87, 5.34], [2.67, 2.64, 5.34], [6.64, 6.87, 5.36], [1.33, 4.36, 6.12], [9.29, 4.35, 6.14], [10.63, 0.14, 6.16], [5.31, 0.14, 6.19], [3.98, 4.32, 6.2], [6.65, 4.34, 6.21], [9.29, 1.83, 7.01], [1.33, 1.82, 7.01], [2.66, 6.02, 7.01], [7.98, 6.04, 7.02], [3.98, 1.81, 7.05], [6.65, 1.82, 7.05], [0.02, 3.53, 7.81], [1.33, 7.7, 7.81], [9.28, 7.74, 7.84], [3.99, 7.68, 7.85], [6.63, 7.69, 7.88], [5.33, 3.51, 7.9], [9.35, 5.24, 8.66], [1.31, 5.23, 8.67], [6.71, 5.16, 8.7], [3.95, 5.16, 8.69], [2.61, 0.94, 8.74], [7.97, 0.96, 8.76], [9.32, 2.66, 9.44], [3.92, 2.69, 9.47], [1.3, 2.67, 9.5], [0.0, 7.03, 9.54], [5.32, 6.78, 9.62], [6.67, 2.74, 9.63], [4.01, 0.09, 10.29], [8.17, 4.35, 10.37], [6.62, 0.08, 10.37], [2.58, 4.34, 10.42], [9.28, 0.27, 10.56], [1.29, 0.29, 10.57], [1.37, 6.19, 11.09], [9.24, 6.22, 11.11], [5.19, 1.83, 11.13], [3.89, 6.07, 11.16], [6.7, 5.86, 11.18], [10.55, 2.1, 11.3], [0.02, 4.65, 11.98], [4.29, 3.82, 12.15], [6.59, 3.61, 12.24], [1.79, 3.08, 12.22], [8.83, 3.24, 12.39], [3.39, 1.18, 12.32], [6.99, 1.32, 12.41], [7.91, 7.61, 12.44], [2.59, 7.52, 12.48], [10.58, 1.45, 13.38], [1.31, 5.71, 13.55], [9.32, 5.75, 13.56], [6.69, 5.71, 13.56], [3.9, 5.9, 13.58], [5.16, 1.84, 13.61], [2.76, 4.0, 14.24], [9.2, 8.16, 14.36], [1.39, 8.17, 14.37], [8.0, 4.08, 14.38], [6.58, 8.35, 14.38], [3.98, 8.36, 14.39], [5.3, 6.62, 15.13], [1.33, 2.4, 15.25], [0.01, 6.56, 15.22], [9.26, 2.41, 15.24], [6.64, 2.44, 15.27], [3.97, 2.4, 15.43], [1.37, 4.88, 16.04], [7.96, 0.69, 16.04], [4.0, 4.92, 16.06], [9.28, 4.9, 16.08], [6.64, 4.93, 16.08], [2.62, 0.69, 16.08], [0.01, 3.22, 16.88], [9.3, 7.42, 16.9], [6.62, 7.43, 16.9], [4.0, 7.43, 16.91], [1.32, 7.41, 16.92], [5.32, 3.26, 16.97], [9.29, 1.54, 17.74], [2.67, 5.74, 17.73], [6.64, 1.55, 17.75], [1.32, 1.53, 17.76], [7.95, 5.77, 17.75], [3.99, 1.53, 17.79], [9.28, 4.05, 18.55], [1.34, 4.06, 18.57], [-0.0, 8.26, 18.58], [5.32, 8.26, 18.61], [6.65, 4.09, 18.62], [3.98, 4.07, 18.63], [1.34, 6.58, 19.43], [9.3, 6.58, 19.43], [7.97, 2.38, 19.44], [2.65, 2.37, 19.44], [6.65, 6.6, 19.47], [3.98, 6.58, 19.46], [10.61, 4.88, 20.22], [9.3, 0.7, 20.23], [1.35, 0.67, 20.26], [6.64, 0.72, 20.29], [4.01, 0.71, 20.31], [5.31, 4.9, 20.34], [1.27, 3.16, 21.07], [9.33, 3.18, 21.09], [3.92, 3.25, 21.11], [6.69, 3.24, 21.12], [8.02, 7.47, 21.16], [2.67, 7.44, 21.18], [1.32, 5.75, 21.85], [6.73, 5.71, 21.9], [9.33, 5.73, 21.92], [10.63, 1.37, 21.96], [5.31, 1.63, 22.04], [3.96, 5.66, 22.06], [6.66, 8.32, 22.76], [2.45, 4.04, 22.78], [4.03, 8.32, 22.78], [2.94, 2.61, 13.73]]}, "run_times": ["search for forms and paths on the learned potential PET-MAD (175 atoms): 12,446 s on 16 vCPUs (AMD EPYC).", "r²SCAN relaxations of forms, paths and saddles in the DFT code, 66 runs (97 to 175 atoms): 98 to 2,663 s each on 8 vCPUs (AMD EPYC, Intel Xeon).", "search for forms and paths on the learned potential PET-MAD, 9 runs (97 to 175 atoms): 4 to 1,950 s each on 8 vCPUs (AMD EPYC, Intel Xeon).", "r²SCAN single point, with a search for lower electronic states, in the DFT code, 20 runs (175 atoms): 43 to 79 s each on one H100.", "PBEsol stresses of the perfect crystal, for its lattice, in the DFT code (3 atoms): 6 s on 16 vCPUs (AMD EPYC).", "PBEsol single point, with a search for lower electronic states, in the DFT code, 4 runs (174 to 175 atoms): 22 to 35 s each on one H100.", "RPBE stresses of the perfect crystal, for its lattice, in the DFT code (3 atoms): 6 s on 16 vCPUs (AMD EPYC).", "RPBE single point, with a search for lower electronic states, in the DFT code, 4 runs (174 to 175 atoms): 24 to 28 s each on one H100.", "r²SCAN single point, with a search for lower electronic states, in the DFT code (174 atoms): 42 s on one H200.", "r²SCAN single point, with a search for lower electronic states, in the DFT code, 3 runs (96 to 97 atoms): 340 to 692 s each on 8 vCPUs (AMD EPYC, Intel Xeon).", "PBEsol single point, with a search for lower electronic states, in the DFT code, 3 runs (96 to 97 atoms): 219 to 240 s each on 8 vCPUs (AMD EPYC, Intel Xeon).", "RPBE single point, with a search for lower electronic states, in the DFT code, 3 runs (96 to 97 atoms): 174 to 239 s each on 8 vCPUs (AMD EPYC, Intel Xeon)."]}